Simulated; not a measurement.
{"reaction": "RhCl(PF3) + SiHCl3 → RhH(SiCl3)Cl(PF3)", "what": "Oxidative addition in the gas: the metal inserts into the Si–H bond of SiHCl3.", "about": "One reaction of two uncharged molecules in the gas. The first is a precursor for atomic layer or chemical vapour deposition, a fragment of one or the product of its earlier exchanges, and the other a co-reactant, etchant, by-product or radical that it may meet. Such reactions run where doses overlap, and are only analogues of those on a surface. The reaction was listed by rule, so the same pair may react faster in another way, and its molecules may never have been made. Each is taken as a monomer, though some, such as BH3 and many of Al's, dimerise. Formulas show which atoms are joined, and no multiple bonds.", "method": {"program": "PySCF 2.15.1, in Gaussian basis sets with density fitting. Elements beyond Kr have scalar-relativistic core potentials, and lighter ones no relativity.", "search": "The learned potential OrbMol-v2 searched each molecule's shapes, conformers and spins. It sought the path from random guesses with the bonds half made, and by drawing the free molecules together, and followed each saddle down on both sides. Isomers of one complex are taken to interconvert freely.", "structures": "The lowest few forms of each molecule and the lowest path's saddles were relaxed in ωB97X-D3(BJ), in def2-TZVP with def2-SVP on C and H. So were that path's intermediates, and the reactants' complex and the deepest one where the potential binds them by over 34 kJ/mol, in one whole spin. That functional also gave the harmonic vibrations (by finite differences), the dipoles, the Mayer bond orders and the Hirshfeld charges, whose free atoms are spherical, spin-restricted Hartree–Fock ones.", "energies": "Single points on those structures in def2-TZVPD, with no counterpoise correction. ωB97M-V is the main method, and each molecule has the spin that is lowest in it. Open shells are unrestricted, and so is a singlet saddle, pair's complex or molecule with a partly filled d shell, where ωB97X-D3(BJ) finds that lower. Those states were tested for stability only in that functional, from which the others start. The d⁰ molecules of Cr, Ru and Os were tested too, unless a doubt says otherwise, but are taken as open shells only where all four functionals prefer that by 8 kJ/mol or more, since exact exchange favours it. Other singlet molecules are restricted and untested. r²SCAN has no exact exchange, and usually puts barriers too low. Spin–orbit coupling is left out, but for the levels of free O, OH and halogen atoms, which are from separate first-order PBE0 runs in our DFT code.", "CCSD(T)": "On restricted Hartree–Fock orbitals with a frozen core, in def2-TZVPP, plus MP2's change on going to def2-QZVPP. It isn't extrapolated to a complete basis. Transition metals' outer s and p shells, and the d shells of Ga to Br and In to I, are correlated in these valence bases with no counterpoise correction, which overbinds their saddles and complexes (by up to 26 kJ/mol, or 39%, in a few tests in MP2).", "thermal_terms": "Ideal gases at 1 bar, of rigid rotors with unscaled harmonic vibrations, each in one conformer. The entropy of modes under about 100 cm⁻¹ is damped by Grimme's formula. All the methods share these terms.", "rates": "Transition-state theory from the free reactants over each saddle, with Eckart's tunnelling. That is in series with their meeting, as hard spheres 5 Å across, and with the products' parting, by detailed balance with such a meeting (or for a single product, with its falling apart at kT/h). They're forward rates, in the limit of high pressure, with any complex in a steady state. An error of 10 kJ/mol changes one eightfold at 300 °C. The shared entropies' error can be tenfold too, and isn't in the spread."}, "known_errors": ["Against measurements on small molecules, ωB97M-V missed three of our five marks. Its reaction enthalpies are off by 7 kJ/mol on average (8%) in 27 cases with no transition metal, which passed, and by 20 (24%) in 14 with one, which missed. Its 16 rates of abstraction are off threefold on average, which passed. Its 12 other rates are off twentyfold, and their changes between like cases by 106%, which missed. The worst are its only two of transition metals: Ti(NMe2)4 with NH3 is ten million times too slow, for no known reason, and Fe(CO)4 with H2, which changes spin, 20,000 times too fast. Its 20 activation energies are off by 7 kJ/mol (42%), which missed. In that order CCSD(T), which lacks that Ti case, is off by 6%, 16%, elevenfold, eightfold and 21%. Four more cases have no calculated rate. Nearly all the rates are of silanes and germanes, and none is of Mo, W, Ru, Rh or Ir, nor of an exchange between centres, a silylation, an addition to an oxo or a transfer of O.", "In 47 random cases with a rate, most of them small, a separate search from other random starts gave one over ten times higher in 1 (2%), by 300,000 times, and over ten times lower in 2.", "DFT refines only the potential's lowest saddle for a stage, unless that fails. "], "molecules": {"RhCl(PF3)": {"spin": "triplet", "other_spins_over_it_kJ_mol": {"singlet, as one determinant that mixes spins (⟨S²⟩ is 0.83 in ωB97M-V), so the pure spin's gap can be twice this": {"ωB97M-V": 23.7, "PW6B95-D3(BJ)": 21.1, "PBE0-D3(BJ)": 24.2, "r²SCAN-D4": 28.0}}, "charges_e": ["Rh +0.35"], "dipole_D": 4.16, "symmetry_number": 3}, "SiHCl3": {"spin": "singlet", "reacting_bonds": ["Si–H 1.47 Å, order 0.94"], "charges_e": ["Si +0.35"], "dipole_D": 0.83, "symmetry_number": 3}, "RhH(SiCl3)Cl(PF3)": {"spin": "singlet", "reacting_bonds": ["Rh–Si 2.23 Å, order 1.11", "Rh–H 1.51 Å, order 0.91"], "charges_e": ["Rh +0.21"], "dipole_D": 3.42, "symmetry_number": 1}}, "the_parted_bond_in_the_product": "Si–H 2.56 Å, order 0.06", "reaction_enthalpy_at_298_K_kJ_mol": {"ωB97M-V": -168.6, "PW6B95-D3(BJ)": -177.9, "PBE0-D3(BJ)": -185.9, "r²SCAN-D4": -219.8, "CCSD(T)": -201.2, "range": "51.2 kJ/mol, 27% of their mean size", "signs": "agree"}, "of_which_zero_point_kJ_mol": 3.4, "reaction_entropy_at_298_K_J_mol_K": -178.2, "ωB97M-V_reaction_free_energy_at_1_bar_kJ_mol": {"100 °C": -101.3, "200 °C": -82.4, "300 °C": -63.7, "400 °C": -45.0}, "paths": [{"whole_spin": "singlet", "tries": 64, "path": "The lowest found. A lower one may exist.", "stages": [{"no_barrier": "On the potential the free reactants can fall together into the product with no barrier. ωB97X-D3(BJ) single points at 18 places on that approach, from +24 to -193 kJ/mol over those molecules in their lowest spins, show none over 4 kJ/mol, though one between two of them wouldn't show, and that functional and basis tend to bind more than ωB97M-V does."}]}, {"whole_spin": "triplet", "tries": 192, "path": "The lowest found. A lower one may exist.", "stages": [{"no_barrier": "On the potential the free reactants can fall together into an intermediate with both the old and the new bonds with no barrier. ωB97X-D3(BJ) single points at 16 places on that approach, from -7 to -61 kJ/mol over those molecules in their lowest spins, show none over 4 kJ/mol, though one between two of them wouldn't show, and that functional and basis tend to bind more than ωB97M-V does."}, {"saddle_between": "an intermediate with both the old and the new bonds and the product, by descents in DFT", "imaginary_mode_cm-1": "371i", "enthalpy_over_the_free_reactants_at_298_K_kJ_mol": {"ωB97M-V": 55.7, "PW6B95-D3(BJ)": 38.8, "PBE0-D3(BJ)": 26.9, "r²SCAN-D4": -16.7, "range": "72.4 kJ/mol, 210% of their mean size", "signs": "differ"}, "of_which_zero_point_kJ_mol": -6.3, "entropy_at_298_K_J_mol_K": -161.6, "parting": ["Si–H 3.46 Å, order 0.00"], "forming": ["Rh–Si 2.26 Å, order 1.05", "Rh–H 1.67 Å, order 0.83"], "charge_on_the_first_reactants_atoms_e": 0.08, "spin_on_them": 1.61, "structure_Å": "Rh 0.00 0.00 0.00; Cl -1.81 -0.93 -0.94; F -0.89 0.93 2.84; P -0.16 1.49 1.59; F -0.93 2.83 1.43; F 1.14 2.03 2.25; Cl 1.78 2.84 -0.97; Si 0.25 1.62 -1.55; H 1.17 -1.15 0.30; Cl 0.82 0.64 -3.23; Cl -1.39 2.75 -1.91"}], "lowest_complexes_found": [{"what": "an intermediate with both the old and the new bonds", "enthalpy_over_the_free_reactants_at_298_K_kJ_mol": {"ωB97M-V": -41.2, "PW6B95-D3(BJ)": -48.8, "PBE0-D3(BJ)": -53.4, "r²SCAN-D4": -73.3, "range": "32.1 kJ/mol, 59% of their mean size", "signs": "agree"}, "entropy_at_298_K_J_mol_K": -157.2, "parting": ["Si–H 1.57 Å, order 0.64"], "forming": ["Rh–Si 2.42 Å, order 0.57", "Rh–H 1.78 Å, order 0.33"], "other_bonds_between_the_two": ["Rh–Cl 2.67 Å, order 0.34"], "charge_on_the_first_reactants_atoms_e": -0.09, "spin_on_them": 1.79}, {"what": "the reactants' complex", "enthalpy_over_the_free_reactants_at_298_K_kJ_mol": {"ωB97M-V": -48.4, "PW6B95-D3(BJ)": -48.1, "PBE0-D3(BJ)": -43.7, "r²SCAN-D4": -51.0, "range": "7.3 kJ/mol, 15% of their mean size", "signs": "agree"}, "entropy_at_298_K_J_mol_K": -154.1, "parting": ["Si–H 1.46 Å, order 0.96"], "forming": ["Rh–Si 3.17 Å, order 0.04", "Rh–H 3.72 Å, order 0.00"], "other_bonds_between_the_two": ["Rh–Cl 2.73 Å, order 0.24", "Rh–Cl 2.73 Å, order 0.24"], "charge_on_the_first_reactants_atoms_e": -0.17, "spin_on_them": 1.87}]}], "rates": {"whole_spin": "singlet", "no_saddle": "The methods enter only by the reaction's free energy, so their agreement says nothing of the rate's error.", "°C": [100, 200, 300, 400], "log10_rate_constant_cm3_per_molecule_and_s": {"hard spheres": [-9.6, -9.6, -9.5, -9.5]}, "ωB97M-V_log10_chance_per_collision": [0.0, 0.0, 0.0, 0.0], "ωB97M-V_limited_at_300_°C_by": "the reactants' meeting, so this is only a ceiling, and the need to line up can make the real rate far lower"}, "doubts": ["A single product has to lose its energy in collisions, so at a reactor's low pressure the rate can be far lower, or the product may fall apart in another way.", "Some of these results are doubtful; see the notes after them."], "notes_on_the_results": {"doubts": ["The rate is the singlet path's, which the reactants in their lowest spins can reach only by a change of spin. That crossing wasn't calculated, and can make it far slower.", "The triplet path, which the reactants enter with no crossing, gives a log10 rate constant of -19.9 at 300 °C in ωB97M-V, which is what would remain if they never crossed on the way in."]}, "run_times": ["search over shapes, conformers and spins, with the learned potential OrbMol-v2, 3 runs (5 to 11 atoms): 15 to 56 s each on 4 vCPUs (AMD EPYC, Intel Xeon).", "ωB97X-D3(BJ) relaxations and vibrations, and single points in four functionals, in PySCF, 2 runs (6 to 11 atoms): 1,642 to 3,387 s each on 16 vCPUs (AMD EPYC).", "ωB97X-D3(BJ) relaxations and vibrations, and single points in four functionals, in PySCF (5 atoms): 83 s on 8 vCPUs (Intel Xeon).", "search for a reaction's path, with the learned potential OrbMol-v2, 3 runs (11 atoms): 169 to 343 s each on 16 vCPUs (AMD EPYC).", "ωB97X-D3(BJ) single points along a path, in PySCF, 2 runs (11 atoms): 2,580 to 3,818 s each on 16 vCPUs (AMD EPYC, Intel Xeon).", "ωB97X-D3(BJ) saddle search and vibrations, and single points in four functionals, in PySCF (11 atoms): 10,968 s on 16 vCPUs (AMD EPYC).", "ωB97X-D3(BJ) relaxation of a complex, its vibrations, and single points in four functionals, in PySCF, 2 runs (11 atoms): 2,383 to 2,520 s each on 16 vCPUs (AMD EPYC).", "CCSD(T) in a triple-zeta basis, and MP2 in that and a quadruple-zeta one, in PySCF (6 atoms): 2,657 s on 16 vCPUs (AMD EPYC).", "CCSD(T) in a triple-zeta basis, and MP2 in that and a quadruple-zeta one, in PySCF (5 atoms): 143 s on 4 vCPUs (AMD EPYC).", "CCSD(T) in a triple-zeta basis, and MP2 in that and a quadruple-zeta one, in PySCF (11 atoms): 8,161 s on 32 vCPUs (AMD EPYC)."]}